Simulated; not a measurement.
{"material": "P6₃mc CdS(11-20) on F-43m CdTe(110)", "family": "junctions of semiconductors and insulators", "design": {"substrate": "CdTe", "film": "CdS", "fit": 1}, "method": "One abrupt interface between two stoichiometric slabs in vacuum, at 0 K, with the film strained to the substrate. Indices are on the axes of each space group's standard setting. Each crystal was relaxed beforehand in r²SCAN+rVV10 in VASP. The learned potential PET-MAD ranked its faces and endings, and with D3 chose the arrangement, and but for magnetic metals and some other magnets set the film's thinning and inner displacements and each slab's far face, which DFT holds as they are. r²SCAN+rVV10 in our DFT code (PAW, 480 eV, dipole correction) relaxed up to 6 Å on each side of the interface, and the same atoms of each slab alone, for up to three pairs of endings. The values are those of the pair with the highest work of separation less the cost of its two cuts, which is the potential's less what the bare slabs gain in DFT. Band edges are those of the unstrained bulk crystals in HSE06, plus any spin–orbit shift from r²SCAN in VASP, lined up by the atoms' potentials in each slab's middle, and followed to the interface along any field there.", "check_against_measurements": {"summary": "The valence offsets were compared with published measurements on 103 pairs, whatever face was measured, and the conduction offsets on 40, many of them derived from measured gaps. They were 0.91 and 0.93 eV off (root mean square). Half of the valence offsets were within 0.38 eV, but 19 missed by over 1 eV, and the worst by 3.9 eV. Sorted afterwards, those with a face that is said to be made neutral by a partly filled plane, or with a warning of a field, did no better than predicting no change, and those with a gap of over 6 eV were about 1.2 eV off. The work and the dipole are unchecked. About a fifth of the library was added after this comparison: most of its magnets, ordered alloys and semimetals, every crystal of over 24 atoms, and those with Pr, Nd or a noble gas.", "properties": {"valence offset": {"bar": "missed, with a mean error in a change of 0.92 eV, against a bar of 0.35 and 1.76 for predicting no change", "least_change_taken_as_resolved": "0.95 eV"}, "conduction offset": {"bar": "missed, with a mean error in a change of 0.70 eV, against a bar of 0.35 and 1.42 for predicting no change", "least_change_taken_as_resolved": "0.95 eV"}}}, "known_limit": "Our DFT code often warns that a k-mesh, which is shifted off Γ, lacks the crystal's symmetry. For 107 bulk crystals with that warning, the HSE06 gaps were within 0.1 eV of VASP's. Its effect on the slabs is untested.", "warnings": ["Nothing tests how far the two crystals would react in time, or whether this interface could be grown. Other faces, endings or oxygen contents can give very different values."], "caution": "Some of these results are doubtful; see the notes after them.", "substrate": {"formula": "CdTe", "space_group": "F-43m", "lattice_lengths_A": [6.527, 6.527, 6.527], "face": "(110)", "cells_in_the_ending": 1, "outer_planes_before_relaxing": "CdTe, CdTe at 2.3 Å", "on_the_relaxed_bare_face": "each element's outermost atom lies at a depth of 0.0 Å for Te and 0.8 Å for Cd", "hse06_gap_eV": 1.29, "r2scan_rvv10_gap_without_spin_orbit_coupling_eV": 1.17, "spin_orbit_coupling_included": true, "bare_ionisation_energy_eV": 5.45, "bare_electron_affinity_eV": 4.16}, "film": {"formula": "CdS", "space_group": "P6_3mc", "lattice_lengths_A": [4.149, 4.149, 6.761], "face": "(11-20)", "cells_in_the_ending": 1, "outer_planes_before_relaxing": "Cd₂S₂, Cd₂S₂ at 2.1 Å", "on_the_relaxed_bare_face": "each element's outermost atom lies at a depth of 0.0 Å for S and 0.6 Å for Cd", "note": "The lattice lengths are the unstrained crystal's, and the bare levels the strained film's.", "hse06_gap_eV": 2.19, "r2scan_rvv10_gap_without_spin_orbit_coupling_eV": 1.59, "spin_orbit_coupling_included": true, "bare_ionisation_energy_eV": 6.58, "bare_electron_affinity_eV": 4.39}, "fit": "2 cells of CdS(11-20) on 3 of CdTe(110), with [0001] along [001], in 90.4 Å² and 132 atoms; the film is strained by −3.5% and −3.7% in the plane and +4.5% along its normal", "values": {"valence_offset_eV": -1.01, "conduction_offset_eV": -0.11, "work_of_separation_J_per_m2": 0.22, "shortest_distance_across_A": 2.61, "interface_dipole_eV": 0.12, "alignment": "between types I and II, as the two conduction edges are nearly level"}, "standard_errors": {}, "definitions": {"valence_offset_eV": "The film's valence edge less the substrate's.", "conduction_offset_eV": "The film's conduction edge less the substrate's.", "work_of_separation_J_per_m2": "The energy to part the interface into two relaxed slabs, with the film still strained.", "shortest_distance_across_A": "The shortest distance between an atom of the substrate and one of the film.", "interface_dipole_eV": "How far joining raises the film's levels against the substrate's, from where a common vacuum level puts them."}, "search": ["the learned potential PET-MAD, with D3's dispersion, relaxed 32 placings, and has a work of separation of 0.23 J/m² for this one", "CdTe ends, before relaxing and in one cell of its face, in CdTe, CdTe at 2.3 Å", "CdS ends, before relaxing and in one cell of its face, in Cd₂S₂, Cd₂S₂ at 2.1 Å"], "other_endings": [], "bonding": "shortest distance across 2.61 Å (S–Cd, the film's atom first); contacts within 1.17 times their covalent radii and 0.7 Å of both atoms' shortest: S–Cd 3.3 per nm² at 2.61–2.73 Å, Cd–Te 3.3 per nm² at 2.86–2.97 Å", "structure": {"cell_A": [[0.0, 6.527, 0.0], [-13.846, 0.0, 0.0], [0.0, 0.0, 56.0]], "symbols": "Cd Te Cd Te Cd Te Cd Te Cd Te Cd Te Cd Te Cd Te Cd Te Cd Te Cd Te Cd Te Cd Te Cd Te Cd Te Cd Te Cd Te Cd Te Cd Te Cd Te Cd Te Cd Te Cd Te Cd Te Cd Te Cd Te Cd Te Cd Te Cd Te Cd Te Cd Cd S S Cd Cd S S Cd Cd S S Cd Cd S S Cd Cd S S Cd Cd S S Cd Cd S S Cd Cd S S Cd Cd S S Cd Cd S S Cd Cd S S Cd Cd S S Cd Cd S S Cd Cd S S Cd Cd S S Cd Cd S S Cd Cd S S Cd Cd S S", "substrate_atoms": 60, "positions_from_the_learned_potential_A": [[-6.93, 3.73, 8.4], [-9.23, 5.04, 7.59], [-9.23, 6.46, 10.01], [-6.93, 1.58, 10.14], [-6.92, 3.26, 12.4], [-9.23, 4.9, 12.4], [-9.23, 6.53, 14.71], [-6.92, 1.63, 14.71], [-6.92, 3.26, 17.02], [-9.23, 4.9, 17.02], [-9.23, 0.0, 19.33], [-6.92, 1.63, 19.33], [-6.92, 3.26, 21.64], [-9.23, 4.9, 21.64], [-9.23, 0.0, 23.94], [-6.92, 1.63, 23.94], [-6.75, 3.49, 26.05], [-9.25, 4.72, 26.12], [-8.78, 6.42, 28.25], [-7.18, 2.16, 28.54], [-2.31, 3.73, 8.4], [-4.62, 5.04, 7.59], [-4.62, 6.46, 10.01], [-2.31, 1.58, 10.14], [-2.31, 3.26, 12.4], [-4.62, 4.9, 12.4], [-4.62, 6.53, 14.71], [-2.31, 1.63, 14.71], [-2.31, 3.26, 17.02], [-4.62, 4.9, 17.02], [-4.62, 0.0, 19.33], [-2.31, 1.63, 19.33], [-2.31, 3.26, 21.64], [-4.62, 4.9, 21.64], [-4.62, 0.0, 23.94], [-2.31, 1.63, 23.94], [-2.48, 3.57, 25.95], [-4.63, 5.27, 26.5], [-4.57, 1.38, 28.62], [-1.91, 1.96, 28.26], [-11.54, 3.73, 8.4], [-0.0, 5.04, 7.59], [-0.0, 6.46, 10.01], [-11.54, 1.58, 10.14], [-11.54, 3.26, 12.4], [0.0, 4.9, 12.4], [-13.85, 6.53, 14.71], [-11.54, 1.63, 14.71], [-11.54, 3.26, 17.02], [-13.85, 4.9, 17.02], [0.0, 0.0, 19.33], [-11.54, 1.63, 19.33], [-11.54, 3.26, 21.64], [0.0, 4.9, 21.64], [0.0, 0.0, 23.94], [-11.54, 1.63, 23.94], [-11.57, 3.0, 26.47], [-13.82, 4.76, 26.16], [-0.28, 6.23, 28.51], [-11.54, 0.76, 28.17], [-2.01, 3.61, 47.79], [-3.5, 0.34, 47.79], [-1.35, 5.87, 48.41], [-4.16, 2.61, 48.4], [-5.09, 3.25, 46.17], [-0.41, 6.51, 46.18], [-4.92, 5.79, 46.04], [-0.58, 2.53, 46.04], [-1.63, 3.29, 43.88], [-3.88, 0.02, 43.88], [-1.47, 5.81, 43.96], [-4.03, 2.54, 43.96], [-5.05, 3.26, 41.76], [-0.47, 6.52, 41.76], [-4.98, 5.78, 41.76], [-0.52, 2.52, 41.76], [-1.59, 3.26, 39.59], [-3.93, 6.52, 39.59], [-1.52, 5.78, 39.59], [-3.98, 2.52, 39.59], [-5.05, 3.26, 37.42], [-0.47, 6.52, 37.43], [-4.98, 5.78, 37.42], [-0.52, 2.52, 37.42], [-1.5, 3.22, 35.2], [-3.86, 6.47, 35.32], [-1.45, 5.76, 35.2], [-3.9, 2.47, 35.34], [-5.13, 3.12, 33.28], [-0.24, 0.01, 33.12], [-4.98, 5.66, 33.19], [-0.46, 2.52, 33.01], [-1.7, 3.1, 30.87], [-3.35, 0.02, 31.6], [-1.2, 5.6, 30.85], [-4.11, 2.32, 31.14], [-8.93, 3.61, 47.79], [-10.42, 0.34, 47.79], [-8.27, 5.87, 48.41], [-11.08, 2.61, 48.4], [-12.02, 3.25, 46.17], [-7.33, 6.51, 46.18], [-11.84, 5.79, 46.04], [-7.51, 2.53, 46.04], [-8.55, 3.29, 43.88], [-10.8, 0.02, 43.88], [-8.4, 5.81, 43.96], [-10.95, 2.54, 43.96], [-11.97, 3.26, 41.76], [-7.39, 6.52, 41.76], [-11.9, 5.78, 41.76], [-7.44, 2.52, 41.76], [-8.51, 3.26, 39.59], [-10.85, 6.52, 39.59], [-8.44, 5.78, 39.59], [-10.91, 2.52, 39.59], [-11.97, 3.26, 37.42], [-7.39, 6.52, 37.43], [-11.9, 5.78, 37.42], [-7.44, 2.52, 37.42], [-8.54, 3.29, 35.29], [-10.77, 0.04, 35.32], [-8.37, 5.81, 35.21], [-10.94, 2.56, 35.27], [-11.86, 3.36, 33.07], [-7.37, 0.01, 32.98], [-11.71, 5.91, 33.07], [-7.54, 2.52, 33.11], [-8.49, 3.36, 30.91], [-10.7, 0.44, 31.0], [-8.38, 5.86, 30.76], [-10.92, 2.92, 30.87]], "relaxed_positions_A": [[-6.93, 3.73, 8.4], [-9.23, 5.04, 7.59], [-9.23, 6.46, 10.01], [-6.93, 1.58, 10.14], [-6.92, 3.26, 12.4], [-9.23, 4.9, 12.4], [-9.23, 6.53, 14.71], [-6.92, 1.63, 14.71], [-6.92, 3.26, 17.02], [-9.23, 4.9, 17.02], [-9.23, 0.0, 19.33], [-6.92, 1.63, 19.33], [-6.92, 3.26, 21.64], [-9.23, 4.9, 21.64], [-9.23, 0.0, 23.94], [-6.92, 1.63, 23.94], [-6.74, 3.48, 26.04], [-9.24, 4.71, 26.11], [-8.76, 6.41, 28.24], [-7.18, 2.16, 28.54], [-2.31, 3.73, 8.4], [-4.62, 5.04, 7.59], [-4.62, 6.46, 10.01], [-2.31, 1.58, 10.14], [-2.31, 3.26, 12.4], [-4.62, 4.9, 12.4], [-4.62, 6.53, 14.71], [-2.31, 1.63, 14.71], [-2.31, 3.26, 17.02], [-4.62, 4.9, 17.02], [-4.62, 0.0, 19.33], [-2.31, 1.63, 19.33], [-2.31, 3.26, 21.64], [-4.62, 4.9, 21.64], [-4.62, 0.0, 23.94], [-2.31, 1.63, 23.94], [-2.49, 3.58, 25.94], [-4.63, 5.28, 26.51], [-4.56, 1.38, 28.64], [-1.9, 1.96, 28.25], [-11.54, 3.73, 8.4], [-0.0, 5.04, 7.59], [-0.0, 6.46, 10.01], [-11.54, 1.58, 10.14], [-11.54, 3.26, 12.4], [0.0, 4.9, 12.4], [-13.85, 6.53, 14.71], [-11.54, 1.63, 14.71], [-11.54, 3.26, 17.02], [-13.85, 4.9, 17.02], [0.0, 0.0, 19.33], [-11.54, 1.63, 19.33], [-11.54, 3.26, 21.64], [0.0, 4.9, 21.64], [0.0, 0.0, 23.94], [-11.54, 1.63, 23.94], [-11.56, 3.01, 26.48], [-13.82, 4.74, 26.14], [-0.27, 6.22, 28.49], [-11.53, 0.72, 28.13], [-2.01, 3.61, 47.8], [-3.5, 0.34, 47.79], [-1.35, 5.87, 48.41], [-4.16, 2.61, 48.41], [-5.09, 3.25, 46.18], [-0.41, 6.51, 46.18], [-4.92, 5.79, 46.05], [-0.58, 2.53, 46.05], [-1.63, 3.29, 43.89], [-3.88, 0.02, 43.89], [-1.47, 5.81, 43.97], [-4.03, 2.54, 43.96], [-5.05, 3.26, 41.77], [-0.47, 6.52, 41.77], [-4.98, 5.78, 41.77], [-0.52, 2.52, 41.77], [-1.59, 3.26, 39.6], [-3.93, 6.52, 39.6], [-1.52, 5.78, 39.6], [-3.98, 2.52, 39.6], [-5.05, 3.26, 37.43], [-0.47, 6.52, 37.43], [-4.98, 5.78, 37.43], [-0.52, 2.52, 37.43], [-1.51, 3.22, 35.2], [-3.86, 6.47, 35.32], [-1.44, 5.76, 35.2], [-3.91, 2.46, 35.35], [-5.14, 3.12, 33.28], [-0.24, -0.0, 33.1], [-4.98, 5.65, 33.2], [-0.46, 2.51, 33.01], [-1.68, 3.1, 30.86], [-3.35, 0.02, 31.59], [-1.21, 5.59, 30.85], [-4.09, 2.33, 31.15], [-8.93, 3.61, 47.8], [-10.42, 0.34, 47.79], [-8.27, 5.87, 48.41], [-11.08, 2.61, 48.41], [-12.02, 3.25, 46.18], [-7.33, 6.51, 46.18], [-11.85, 5.79, 46.05], [-7.51, 2.53, 46.05], [-8.55, 3.29, 43.89], [-10.8, 0.02, 43.89], [-8.4, 5.81, 43.97], [-10.95, 2.54, 43.96], [-11.97, 3.26, 41.77], [-7.39, 6.52, 41.77], [-11.9, 5.78, 41.77], [-7.45, 2.52, 41.77], [-8.51, 3.26, 39.6], [-10.85, 6.52, 39.6], [-8.44, 5.78, 39.6], [-10.91, 2.52, 39.6], [-11.97, 3.26, 37.43], [-7.39, 6.52, 37.43], [-11.9, 5.78, 37.43], [-7.45, 2.52, 37.43], [-8.55, 3.3, 35.29], [-10.77, 0.04, 35.31], [-8.37, 5.81, 35.22], [-10.94, 2.55, 35.29], [-11.87, 3.35, 33.09], [-7.37, 0.01, 32.98], [-11.7, 5.9, 33.07], [-7.54, 2.52, 33.12], [-8.51, 3.35, 30.91], [-10.72, 0.43, 30.97], [-8.38, 5.85, 30.77], [-10.94, 2.91, 30.88]], "largest_force_eV_per_A": 0.033}, "notes_on_the_results": {"warnings": ["The joined cell has rearranged, moving an atom of Cd in CdTe by 1.4 Å, and another search could end elsewhere."]}, "run_times": ["structure search with the learned potential PET-MAD and D3 (132 atoms): 139 s on 16 vCPUs (Intel Xeon).", "r²SCAN+rVV10 potentials and edges of a bulk crystal in our DFT code, 2 runs (2 to 4 atoms): 4 to 5 s each on 16 vCPUs (AMD EPYC, Intel Xeon).", "HSE06 band edges of a bulk crystal in our DFT code, 2 runs (2 to 4 atoms): 9 to 23 s each on 16 vCPUs (AMD EPYC, Intel Xeon).", "r²SCAN+rVV10 relaxation of a slab in our DFT code, 3 runs (60 to 132 atoms): 58 to 466 s each on 16 vCPUs (AMD EPYC, Intel Xeon).", "r²SCAN+rVV10 single point of a slab in our DFT code, 3 runs (60 to 132 atoms): 42 to 205 s each on 16 vCPUs (AMD EPYC)."]}